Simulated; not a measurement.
{"series": "Ordered monolayers: R–OH → RO* + H*; bare monoclinic WO₃(001); 1.84 molecules per nm²", "what_changes": "the tail", "about": "These values are gathered from the members' own records, and the series may have further members that aren't given here. A pair of members is compared in the methods that have both. The methods disagree on it if two put it in opposite orders, each by more than any stated margin, and it's otherwise too close to tell if one is within that margin. Signs are counted likewise. A percentage is null where the mean size is within the margin. Agreement between methods doesn't show that they're right.", "quantities": [{"quantity": "the energy of the equation, per molecule, in eV", "methods_and_checks": ["Plane-wave PAW DFT in VASP 6.6.1, at 0 K with no vibrations. rev-vdW-DF2 relaxed the structures, and r²SCAN+rVV10, optB88-vdW and BEEF-vdW are single points on those. These calculations missed our marks against measured monolayers, as their changes of work function are off by 69 to 87%, mostly too negative, and their energies are unchecked. A second, harder search of 55 random layers found a packing over 0.1 eV lower for 3 of them, by up to 0.3 eV (16%). It moved their changes of work function, which depend strongly on the packing, by about 0.14 eV (12%) on average, and by up to 1.6 eV."], "members": [{"member": "R = butyl", "note": "Protons moved as it relaxed. In each cell the molecules have given none to the face, where by the equation they give 1. The values are of the relaxed structure.", "rev-vdW-DF2": -1.45, "r²SCAN+rVV10": -1.56, "optB88-vdW": -1.63, "BEEF-vdW": -1.03}, {"member": "R = phenyl", "note": "Protons moved as it relaxed. In each cell the molecules have given none to the face, where by the equation they give 1. The values are of the relaxed structure.", "rev-vdW-DF2": -1.18, "r²SCAN+rVV10": -1.28, "optB88-vdW": -1.36, "BEEF-vdW": -0.77}, {"member": "R = octyl", "note": "Protons moved as it relaxed. In each cell the molecules have given none to the face, where by the equation they give 1. The values are of the relaxed structure.", "rev-vdW-DF2": -1.77, "r²SCAN+rVV10": -1.88, "optB88-vdW": -2.1, "BEEF-vdW": -1.3}, {"member": "R = 1H,1H,2H,2H-perfluorodecyl", "note": "Protons moved as it relaxed. In each cell the molecules have given none to the face, where by the equation they give 1. The values are of the relaxed structure.", "rev-vdW-DF2": -1.85, "r²SCAN+rVV10": -2.11, "optB88-vdW": -2.39, "BEEF-vdW": -1.59}, {"member": "R = dodecyl", "note": "Protons moved as it relaxed. In each cell the molecules have given none to the face, where by the equation they give 1. The values are of the relaxed structure.", "rev-vdW-DF2": -1.97, "r²SCAN+rVV10": -2.1, "optB88-vdW": -2.42, "BEEF-vdW": -1.49}, {"member": "R = octadecyl", "note": "Protons moved as it relaxed. In each cell the molecules have given none to the face, where by the equation they give 1. The values are of the relaxed structure.", "rev-vdW-DF2": -2.53, "r²SCAN+rVV10": -2.63, "optB88-vdW": -3.18, "BEEF-vdW": -1.9}], "agreement": {"margin": 0.1, "all methods": {"on_each_member's_sign": {"agree": 6, "disagree": 0}, "on_each_pair's_order": {"agree": 13, "disagree": 0, "too_close_to_tell": 2}}, "r²SCAN+rVV10 against rev-vdW-DF2": {"on_each_member's_sign": {"agree": 6, "disagree": 0}, "on_each_pair's_order": {"agree": 13, "disagree": 0, "too_close_to_tell": 2}, "mean_difference": -0.135, "mean_absolute_difference_as_percent_of_the_mean_size": 7.5, "mean_absolute_difference_in_changes_between_members_as_percent_of_their_mean_size": 10.6}, "optB88-vdW against rev-vdW-DF2": {"on_each_member's_sign": {"agree": 6, "disagree": 0}, "on_each_pair's_order": {"agree": 13, "disagree": 0, "too_close_to_tell": 2}, "mean_difference": -0.388, "mean_absolute_difference_as_percent_of_the_mean_size": 21.7, "mean_absolute_difference_in_changes_between_members_as_percent_of_their_mean_size": 42.3}, "BEEF-vdW against rev-vdW-DF2": {"on_each_member's_sign": {"agree": 6, "disagree": 0}, "on_each_pair's_order": {"agree": 13, "disagree": 0, "too_close_to_tell": 2}, "mean_difference": 0.445, "mean_absolute_difference_as_percent_of_the_mean_size": 24.8, "mean_absolute_difference_in_changes_between_members_as_percent_of_their_mean_size": 25.1}}}, {"quantity": "the change of work function, in eV", "methods_and_checks": ["Plane-wave PAW DFT in VASP 6.6.1, at 0 K with no vibrations. rev-vdW-DF2 relaxed the structures, and r²SCAN+rVV10, optB88-vdW and BEEF-vdW are single points on those. These calculations missed our marks against measured monolayers, as their changes of work function are off by 69 to 87%, mostly too negative, and their energies are unchecked. A second, harder search of 55 random layers found a packing over 0.1 eV lower for 3 of them, by up to 0.3 eV (16%). It moved their changes of work function, which depend strongly on the packing, by about 0.14 eV (12%) on average, and by up to 1.6 eV."], "members": [{"member": "R = butyl", "note": "Protons moved as it relaxed. In each cell the molecules have given none to the face, where by the equation they give 1. The values are of the relaxed structure.", "rev-vdW-DF2": -1.28, "r²SCAN+rVV10": -1.28, "optB88-vdW": -1.28, "BEEF-vdW": -1.26}, {"member": "R = phenyl", "note": "Protons moved as it relaxed. In each cell the molecules have given none to the face, where by the equation they give 1. The values are of the relaxed structure.", "rev-vdW-DF2": -0.95, "r²SCAN+rVV10": -0.93, "optB88-vdW": -0.96, "BEEF-vdW": -0.92}, {"member": "R = octyl", "note": "Protons moved as it relaxed. In each cell the molecules have given none to the face, where by the equation they give 1. The values are of the relaxed structure.", "rev-vdW-DF2": -1.15, "r²SCAN+rVV10": -1.15, "optB88-vdW": -1.15, "BEEF-vdW": -1.14}, {"member": "R = 1H,1H,2H,2H-perfluorodecyl", "note": "Protons moved as it relaxed. In each cell the molecules have given none to the face, where by the equation they give 1. The values are of the relaxed structure.", "rev-vdW-DF2": -0.43, "r²SCAN+rVV10": -0.42, "optB88-vdW": -0.43, "BEEF-vdW": -0.41}, {"member": "R = dodecyl", "note": "Protons moved as it relaxed. In each cell the molecules have given none to the face, where by the equation they give 1. The values are of the relaxed structure.", "rev-vdW-DF2": -1.1, "r²SCAN+rVV10": -1.1, "optB88-vdW": -1.11, "BEEF-vdW": -1.08}, {"member": "R = octadecyl", "note": "Protons moved as it relaxed. In each cell the molecules have given none to the face, where by the equation they give 1. The values are of the relaxed structure.", "rev-vdW-DF2": -1.19, "r²SCAN+rVV10": -1.19, "optB88-vdW": -1.19, "BEEF-vdW": -1.17}], "agreement": {"margin": 0.3, "all methods": {"on_each_member's_sign": {"agree": 6, "disagree": 0}, "on_each_pair's_order": {"agree": 6, "disagree": 0, "too_close_to_tell": 9}}, "r²SCAN+rVV10 against rev-vdW-DF2": {"on_each_member's_sign": {"agree": 6, "disagree": 0}, "on_each_pair's_order": {"agree": 6, "disagree": 0, "too_close_to_tell": 9}, "mean_difference": 0.005, "mean_absolute_difference_as_percent_of_the_mean_size": 0.5, "mean_absolute_difference_in_changes_between_members_as_percent_of_their_mean_size": 2.6}, "optB88-vdW against rev-vdW-DF2": {"on_each_member's_sign": {"agree": 6, "disagree": 0}, "on_each_pair's_order": {"agree": 6, "disagree": 0, "too_close_to_tell": 9}, "mean_difference": -0.00333, "mean_absolute_difference_as_percent_of_the_mean_size": 0.3, "mean_absolute_difference_in_changes_between_members_as_percent_of_their_mean_size": 1.6}, "BEEF-vdW against rev-vdW-DF2": {"on_each_member's_sign": {"agree": 6, "disagree": 0}, "on_each_pair's_order": {"agree": 6, "disagree": 0, "too_close_to_tell": 9}, "mean_difference": 0.02, "mean_absolute_difference_as_percent_of_the_mean_size": 2.0, "mean_absolute_difference_in_changes_between_members_as_percent_of_their_mean_size": 2.0}}}]}